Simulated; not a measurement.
{"material": "Fm-3m CaS(100) on C2/m PaOBr₃(10-1)", "family": "junctions of semiconductors and insulators", "design": {"substrate": "PaOBr3", "film": "CaS", "fit": 1}, "method": "One abrupt interface between two stoichiometric slabs in vacuum, at 0 K, with the film strained to the substrate. Indices are on the axes of each space group's standard setting. Each crystal was relaxed beforehand in r²SCAN+rVV10 in VASP. The learned potential PET-MAD ranked its faces and endings, and with D3 chose the arrangement, and but for magnetic metals and some other magnets set the film's thinning and inner displacements and each slab's far face, which DFT holds as they are. r²SCAN+rVV10 in our DFT code (PAW, 480 eV, dipole correction) relaxed up to 6 Å on each side of the interface, and the same atoms of each slab alone, for up to three pairs of endings. The values are those of the pair with the highest work of separation less the cost of its two cuts, which is the potential's less what the bare slabs gain in DFT. Band edges are those of the unstrained bulk crystals in HSE06, plus any spin–orbit shift from r²SCAN in VASP, lined up by the atoms' potentials in each slab's middle, and followed to the interface along any field there.", "check_against_measurements": {"summary": "The valence offsets were compared with published measurements on 103 pairs, whatever face was measured, and the conduction offsets on 40, many of them derived from measured gaps. They were 0.91 and 0.93 eV off (root mean square). Half of the valence offsets were within 0.38 eV, but 19 missed by over 1 eV, and the worst by 3.9 eV. Sorted afterwards, those with a face that is said to be made neutral by a partly filled plane, or with a warning of a field, did no better than predicting no change, and those with a gap of over 6 eV were about 1.2 eV off. The work and the dipole are unchecked. About a fifth of the library was added after this comparison: most of its magnets, ordered alloys and semimetals, every crystal of over 24 atoms, and those with Pr, Nd or a noble gas.", "properties": {"valence offset": {"bar": "missed, with a mean error in a change of 0.92 eV, against a bar of 0.35 and 1.76 for predicting no change", "least_change_taken_as_resolved": "0.95 eV"}, "conduction offset": {"bar": "missed, with a mean error in a change of 0.70 eV, against a bar of 0.35 and 1.42 for predicting no change", "least_change_taken_as_resolved": "0.95 eV"}}}, "known_limit": "Our DFT code often warns that a k-mesh, which is shifted off Γ, lacks the crystal's symmetry. For 107 bulk crystals with that warning, the HSE06 gaps were within 0.1 eV of VASP's. Its effect on the slabs is untested.", "warnings": ["Nothing tests how far the two crystals would react in time, or whether this interface could be grown. Other faces, endings or oxygen contents can give very different values."], "substrate": {"formula": "PaOBr3", "space_group": "C2/m", "lattice_lengths_A": [17.25, 3.999, 9.626], "face": "(10-1)", "cells_in_the_ending": 1, "outer_planes_before_relaxing": "Br₂, Pa at 1.7 Å, OBr at 2.5 Å", "on_the_relaxed_bare_face": "each element's outermost atom lies at a depth of 0.0 Å for Br, 1.7 Å for Pa and 2.4 Å for O", "hse06_gap_eV": 2.8, "r2scan_rvv10_gap_without_spin_orbit_coupling_eV": 2.04, "spin_orbit_coupling_included": true, "bare_ionisation_energy_eV": 7.7, "bare_electron_affinity_eV": 4.9}, "film": {"formula": "CaS", "space_group": "Fm-3m", "lattice_lengths_A": [5.684, 5.684, 5.684], "face": "(100)", "cells_in_the_ending": 1, "outer_planes_before_relaxing": "CaS, CaS at 2.8 Å", "on_the_relaxed_bare_face": "each element's outermost atom lies at a depth of 0.0 Å for S and 0.1 Å for Ca", "note": "The lattice lengths are the unstrained crystal's, and the bare levels the strained film's.", "hse06_gap_eV": 3.4, "r2scan_rvv10_gap_without_spin_orbit_coupling_eV": 2.75, "spin_orbit_coupling_included": false, "bare_ionisation_energy_eV": 5.34, "bare_electron_affinity_eV": 1.95}, "fit": "4 cells of CaS(100) on 1 of PaOBr₃(10-1), with [011] along [010], in 61.3 Å² and 96 atoms; the film is strained by −0.5% and −4.7% in the plane and +1.0% along its normal", "values": {"valence_offset_eV": 1.87, "conduction_offset_eV": 2.46, "work_of_separation_J_per_m2": 0.15, "shortest_distance_across_A": 3.15, "interface_dipole_eV": -0.49, "alignment": "staggered (type II), with the lower conduction edge in PaOBr₃ and the higher valence edge in CaS"}, "standard_errors": {}, "definitions": {"valence_offset_eV": "The film's valence edge less the substrate's.", "conduction_offset_eV": "The film's conduction edge less the substrate's.", "work_of_separation_J_per_m2": "The energy to part the interface into two relaxed slabs, with the film still strained.", "shortest_distance_across_A": "The shortest distance between an atom of the substrate and one of the film.", "interface_dipole_eV": "How far joining raises the film's levels against the substrate's, from where a common vacuum level puts them."}, "search": ["the learned potential PET-MAD, with D3's dispersion, relaxed 32 placings, and has a work of separation of 0.36 J/m² for this one", "PaOBr₃ ends, before relaxing and in one cell of its face, in Br₂, Pa at 1.7 Å, OBr at 2.5 Å", "CaS ends, before relaxing and in one cell of its face, in CaS, CaS at 2.8 Å"], "other_endings": [], "bonding": "shortest distance across 3.15 Å (Ca–Br, the film's atom first); contacts within 1.17 times their covalent radii and 0.7 Å of both atoms' shortest: Ca–Br 1.6 per nm² at 3.15 Å", "structure": {"cell_A": [[3.999, 0.0, 0.0], [0.0, 15.326, 0.0], [0.0, 0.0, 53.76]], "symbols": "Br Br Pa O Br Br O Pa Br Br Br Br Pa O Br Br O Pa Br Br Br Br Pa O Br Br O Pa Br Br Br Br Pa O Br Br O Pa Br Br Ca S Ca S Ca S Ca S Ca S Ca S Ca S Ca S Ca S Ca S Ca S Ca S Ca S Ca S Ca S Ca S Ca S Ca S Ca S Ca S Ca S Ca S Ca S Ca S Ca S Ca S Ca S Ca S", "substrate_atoms": 40, "positions_from_the_learned_potential_A": [[2.0, 0.4, 6.77], [0.02, 12.3, 6.85], [4.0, 14.39, 8.52], [2.0, 13.86, 9.22], [2.01, 10.13, 9.61], [0.01, 1.22, 10.09], [3.99, 12.85, 10.4], [2.0, 12.33, 11.12], [0.0, 7.41, 11.69], [2.01, 4.01, 11.72], [2.0, 14.46, 12.74], [4.0, 11.07, 12.9], [2.0, 6.05, 13.43], [0.0, 5.54, 14.14], [4.0, 1.89, 14.36], [2.0, 8.22, 14.98], [2.0, 4.57, 15.2], [0.0, 4.05, 15.91], [2.0, 14.53, 16.5], [4.0, 11.18, 16.51], [0.0, 6.1, 17.61], [2.0, 2.75, 17.62], [4.0, 13.23, 18.21], [2.0, 12.71, 18.92], [2.0, 9.06, 19.15], [0.0, 0.07, 19.77], [0.0, 11.74, 19.99], [2.0, 11.23, 20.7], [0.05, 6.52, 21.35], [2.07, 3.19, 21.15], [2.03, 13.24, 22.46], [0.0, 9.95, 22.49], [2.04, 5.12, 22.97], [0.04, 4.47, 23.63], [0.05, 0.72, 23.41], [2.05, 7.15, 24.77], [2.04, 3.31, 24.65], [0.04, 2.69, 25.16], [0.05, 4.73, 26.99], [2.06, 1.01, 26.73], [2.09, 0.87, 46.9], [0.09, 14.28, 46.99], [0.1, 14.29, 44.12], [2.09, 0.88, 44.08], [2.09, 0.87, 41.24], [0.09, 14.28, 41.24], [0.09, 14.28, 38.37], [2.09, 0.87, 38.37], [2.09, 0.87, 35.49], [0.09, 14.28, 35.49], [0.09, 14.29, 32.59], [2.09, 0.86, 32.68], [2.09, 0.87, 29.78], [0.09, 14.26, 29.78], [2.09, 12.37, 46.9], [0.09, 10.45, 46.99], [0.1, 10.45, 44.12], [2.09, 12.37, 44.08], [2.09, 12.37, 41.24], [0.09, 10.45, 41.24], [0.09, 10.45, 38.37], [2.09, 12.37, 38.37], [2.09, 12.37, 35.49], [0.09, 10.45, 35.49], [0.09, 10.44, 32.58], [2.09, 12.36, 32.66], [2.09, 12.37, 29.81], [0.09, 10.45, 29.71], [2.09, 8.54, 46.9], [0.09, 6.62, 46.99], [0.1, 6.62, 44.12], [2.09, 8.54, 44.08], [2.09, 8.54, 41.24], [0.09, 6.62, 41.24], [0.09, 6.62, 38.37], [2.09, 8.54, 38.37], [2.09, 8.54, 35.49], [0.09, 6.62, 35.49], [0.09, 6.6, 32.59], [2.09, 8.54, 32.65], [2.09, 8.52, 29.74], [0.09, 6.64, 29.82], [2.09, 4.7, 46.9], [0.09, 2.79, 46.99], [0.1, 2.79, 44.12], [2.09, 4.71, 44.08], [2.09, 4.71, 41.24], [0.09, 2.79, 41.24], [0.09, 2.79, 38.37], [2.09, 4.71, 38.37], [2.09, 4.71, 35.49], [0.09, 2.79, 35.49], [0.09, 2.79, 32.61], [2.09, 4.71, 32.66], [2.09, 4.68, 29.66], [0.09, 2.76, 29.87]], "relaxed_positions_A": [[2.0, 0.4, 6.77], [0.02, 12.3, 6.85], [4.0, 14.39, 8.52], [2.0, 13.86, 9.22], [2.01, 10.13, 9.61], [0.01, 1.22, 10.09], [3.99, 12.85, 10.4], [2.0, 12.33, 11.12], [0.0, 7.41, 11.69], [2.01, 4.01, 11.72], [2.0, 14.46, 12.74], [4.0, 11.07, 12.9], [2.0, 6.05, 13.43], [0.0, 5.54, 14.14], [4.0, 1.89, 14.36], [2.0, 8.22, 14.98], [2.0, 4.57, 15.2], [0.0, 4.05, 15.91], [2.0, 14.53, 16.5], [4.0, 11.18, 16.51], [0.0, 6.1, 17.61], [2.0, 2.75, 17.62], [4.0, 13.23, 18.21], [2.0, 12.71, 18.92], [2.0, 9.06, 19.15], [0.0, 0.07, 19.77], [0.0, 11.74, 19.99], [2.0, 11.23, 20.7], [0.04, 6.4, 21.24], [2.04, 3.06, 21.11], [2.01, 13.25, 22.42], [0.0, 9.93, 22.44], [2.04, 5.02, 22.88], [0.04, 4.43, 23.54], [0.04, 0.83, 23.48], [2.04, 7.14, 24.5], [2.04, 3.42, 24.61], [0.04, 2.84, 25.21], [0.03, 4.91, 26.92], [2.04, 1.27, 26.78], [2.09, 0.89, 46.98], [0.09, 14.3, 47.07], [0.09, 14.3, 44.2], [2.09, 0.89, 44.16], [2.09, 0.89, 41.32], [0.09, 14.3, 41.32], [0.09, 14.3, 38.45], [2.09, 0.89, 38.45], [2.09, 0.89, 35.58], [0.09, 14.3, 35.58], [0.09, 14.3, 32.69], [2.09, 0.88, 32.73], [2.09, 0.89, 29.91], [0.09, 14.3, 29.81], [2.09, 12.38, 46.98], [0.09, 10.47, 47.07], [0.09, 10.47, 44.2], [2.09, 12.38, 44.16], [2.09, 12.38, 41.32], [0.09, 10.47, 41.32], [0.09, 10.47, 38.45], [2.09, 12.38, 38.45], [2.09, 12.38, 35.58], [0.09, 10.47, 35.58], [0.09, 10.47, 32.69], [2.09, 12.38, 32.71], [2.09, 12.39, 29.89], [0.09, 10.47, 29.81], [2.09, 8.55, 46.98], [0.09, 6.63, 47.07], [0.09, 6.64, 44.2], [2.09, 8.55, 44.16], [2.09, 8.55, 41.32], [0.09, 6.63, 41.32], [0.09, 6.63, 38.45], [2.09, 8.55, 38.45], [2.09, 8.55, 35.58], [0.09, 6.63, 35.58], [0.09, 6.63, 32.71], [2.09, 8.56, 32.73], [2.09, 8.56, 29.92], [0.09, 6.66, 29.89], [2.09, 4.72, 46.98], [0.09, 2.8, 47.07], [0.09, 2.8, 44.2], [2.09, 4.72, 44.16], [2.09, 4.72, 41.32], [0.09, 2.8, 41.32], [0.09, 2.8, 38.45], [2.09, 4.72, 38.45], [2.09, 4.72, 35.58], [0.09, 2.8, 35.58], [0.09, 2.8, 32.71], [2.09, 4.72, 32.72], [2.09, 4.72, 29.88], [0.09, 2.8, 29.9]], "largest_force_eV_per_A": 0.057}, "run_times": ["structure search with the learned potential PET-MAD and D3 (96 atoms): 134 s on 16 vCPUs (AMD EPYC).", "r²SCAN+rVV10 potentials and edges of a bulk crystal in our DFT code (10 atoms): 23 s on 16 vCPUs (AMD EPYC).", "HSE06 band edges of a bulk crystal in our DFT code (10 atoms): 39 s on 16 vCPUs (AMD EPYC).", "r²SCAN+rVV10 potentials and edges of a bulk crystal in our DFT code (2 atoms): 4 s on 16 vCPUs (AMD EPYC).", "HSE06 band edges of a bulk crystal in our DFT code (2 atoms): 10 s on 16 vCPUs (Intel Xeon).", "r²SCAN+rVV10 relaxation of a slab in our DFT code, 2 runs (40 to 96 atoms): 371 to 2,265 s each on 16 vCPUs (Intel Xeon).", "r²SCAN+rVV10 single point of a slab in our DFT code, 2 runs (40 to 96 atoms): 119 to 586 s each on 16 vCPUs (Intel Xeon).", "r²SCAN+rVV10 relaxation of a slab in our DFT code (56 atoms): 145 s on 16 vCPUs (Intel Xeon).", "r²SCAN+rVV10 single point of a slab in our DFT code (56 atoms): 46 s on 16 vCPUs (Intel Xeon)."]}